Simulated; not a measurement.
{"material": "Fddd TiSi₂(010) on P-3m1 Ba₅Ta₄O₁₅(0001)", "family": "metals on semiconductors and insulators", "design": {"substrate": "Ba5Ta4O15", "film": "TiSi2", "fit": 1}, "method": "One abrupt interface between two stoichiometric slabs in vacuum, at 0 K, with the film strained to the substrate. Indices are on the axes of each space group's standard setting. Each crystal was relaxed beforehand in r²SCAN+rVV10 in VASP. The learned potential PET-MAD ranked its faces and endings, and with D3 chose the arrangement, and but for magnetic metals and some other magnets set the film's thinning and inner displacements and each slab's far face, which DFT holds as they are. r²SCAN+rVV10 in our DFT code (PAW, 480 eV, dipole correction) relaxed up to 6 Å on each side of the interface, and the same atoms of each slab alone, for up to three pairs of endings. The values are those of the pair with the highest work of separation less the cost of its two cuts, which is the potential's less what the bare slabs gain in DFT. Band edges are those of the unstrained bulk crystals in HSE06, plus any spin–orbit shift from r²SCAN in VASP, lined up by the atoms' potentials in each slab's middle, and followed to the interface along any field there.", "check_against_measurements": {"summary": "The barriers were compared with published measurements on 249 pairs, whatever face was measured and with a pair's two barriers related by its measured gap, and were 0.45 eV off for electrons and 0.53 for holes (root mean square), with the largest misses on wide gaps. Their differences between two substrates under one metal beat predicting none, though for electrons only narrowly without the gaps of over 5 eV, but those between two metals on one substrate didn't: they were 0.44 eV off against 0.38, though 70% of those measured at 0.2 eV or more had the right sign. The works were compared with those of 62 pairs, mostly from liquid drops on ceramics or glass and then raised by 28% (the median by which the solid metals' calculated surface energies exceed their liquids' measured surface tensions), and were 0.76 J/m² too high on average, most of all on nitrides, SiC and diamond, and their differences were worse than predicting none (1.04 against 0.54 J/m²). The dipole is unchecked. Where two metals' barriers were calculated to differ by 0.65 eV or more, the measured difference was typically a third of that, so a ranking of metals is the calculation's, and may not hold in real contacts. The 25 electron barriers that were calculated at 0.6 eV or less, with 1.5 eV or more for holes, were 0.5 eV too low on average. About a fifth of the library was added after this comparison: most of its magnets, ordered alloys and semimetals, every crystal of over 24 atoms, and those with Pr, Nd or a noble gas. Eleven electron barriers with those metals, seven of them Cr's, were then 0.77 eV off, or 0.43 without Cr on BN, which was 2.2 eV too low. Three more were stopped unfinished.", "properties": {"electron barrier": {"bar": "missed, with an error in a change of substrate of 0.63 eV, against a bar of 0.40 and 1.31 for predicting no change", "least_change_taken_as_resolved": "0.65 eV"}, "hole barrier": {"bar": "missed, with an error in a change of substrate of 0.80 eV, against a bar of 0.40 and 1.71 for predicting no change", "least_change_taken_as_resolved": "0.8 eV"}}, "failed": {"a barrier's change between two metals on one substrate": "an error of 0.44 eV, against a bar of 0.40 and 0.38 for predicting no change", "work of separation": "an error in a change of 1.04 J/m², against a bar of 0.45 and 0.54 for predicting no change"}}, "known_limit": "Against measurements of liquid metals on crystals with a gap, this method's works of separation did worse than predicting no change. They are those of ideal, clean faces, and can be many times the measured ones, above all on diamond, SiC and nitrides.", "warnings": ["Nothing tests how far the two crystals would react in time, or whether this interface could be grown. Other faces, endings or oxygen contents can give very different values."], "caution": "Some of these results are doubtful; see the notes after them.", "substrate": {"formula": "Ba5Ta4O15", "space_group": "P-3m1", "lattice_lengths_A": [5.779, 5.779, 11.782], "face": "(0001)", "cells_in_the_ending": 1, "outer_planes_before_relaxing": "Ba, O₃ at 0.5 Å, Ta at 1.4 Å, BaO₃ at 2.8 Å", "on_the_relaxed_bare_face": "each element's outermost atom lies at a depth of 0.0 Å for Ba, 0.3 Å for O and 1.2 Å for Ta", "hse06_gap_eV": 4.35, "r2scan_rvv10_gap_without_spin_orbit_coupling_eV": 3.53, "spin_orbit_coupling_included": true, "bare_ionisation_energy_eV": 5.79, "bare_electron_affinity_eV": 1.44}, "film": {"formula": "TiSi2", "space_group": "Fddd", "lattice_lengths_A": [4.777, 8.226, 8.508], "face": "(010)", "cells_in_the_ending": 1, "outer_planes_before_relaxing": "Si, Ti at 0.7 Å, Si at 1.4 Å, Si at 2.1 Å", "on_the_relaxed_bare_face": "each element's outermost atom lies at a depth of 0.0 Å for Si and 0.6 Å for Ti", "note": "The lattice lengths are the unstrained crystal's, and the bare levels the strained film's.", "bare_work_function_eV": 4.61}, "fit": "4 cells of TiSi₂(010) on 3 of Ba₅Ta₄O₁₅(0001), with [10-1] along [1-100], in 86.8 Å² and 216 atoms; the film is strained by +4.8% and +1.9% in the plane and −0.6% along its normal", "values": {"electron_barrier_eV": 0.2, "hole_barrier_eV": 4.14, "work_of_separation_J_per_m2": 0.83, "shortest_distance_across_A": 1.75, "interface_dipole_eV": 2.97}, "standard_errors": {"electron_barrier_eV": 0.2, "hole_barrier_eV": 0.2, "interface_dipole_eV": 0.2}, "definitions": {"electron_barrier_eV": "The substrate's conduction edge less the Fermi level.", "hole_barrier_eV": "The Fermi level less the substrate's valence edge.", "work_of_separation_J_per_m2": "The energy to part the interface into two relaxed slabs, with the film still strained.", "shortest_distance_across_A": "The shortest distance between an atom of the substrate and one of the film.", "interface_dipole_eV": "How far joining raises the film's levels against the substrate's, from where a common vacuum level puts them.", "standard_errors": "Rough allowances for tied endings, a field in a slab, charge in r²SCAN's bands or a semimetal's gap on the k-mesh. They aren't statistical, and leave out the method's own error."}, "search": ["the learned potential PET-MAD, with D3's dispersion, relaxed 32 placings, and has a work of separation of 0.84 J/m² for this one", "Ba₅Ta₄O₁₅ ends, before relaxing and in one cell of its face, in Ba, O₃ at 0.5 Å, Ta at 1.4 Å, BaO₃ at 2.8 Å", "TiSi₂ ends, before relaxing and in one cell of its face, in Si, Ti at 0.7 Å, Si at 1.4 Å, Si at 2.1 Å"], "other_endings": [], "bonding": "shortest distance across 1.75 Å (Si–O, the film's atom first); contacts within 1.17 times their covalent radii and 0.7 Å of both atoms' shortest: Si–O 3.5 per nm² at 1.75–1.76 Å, Ti–O 3.5 per nm² at 2.02–2.09 Å, Ti–Ba 1.2 per nm² at 2.88 Å, Si–Ba 5.8 per nm² at 3.26–3.49 Å", "structure": {"cell_A": [[0.0, 10.01, 0.0], [-8.668, -5.005, 0.0], [0.0, 0.0, 48.0]], "symbols": "Ba O O O Ta Ba O O O Ta Ba O O O Ta O O O Ba Ta O O O Ba Ba O O O Ta Ba O O O Ta Ba O O O Ta O O O Ba Ta O O O Ba Ba O O O Ta Ba O O O Ta Ba O O O Ta O O O Ba Ta O O O Ba Ba O O O Ta Ba O O O Ta Ba O O O Ta O O O Ba Ta O O O Ba Ba O O O Ta Ba O O O Ta Ba O O O Ta O O O Ba Ta O O O Ba Ba O O O Ta Ba O O O Ta Ba O O O Ta O O O Ba Ta O O O Ba Si Ti Si Si Ti Si Si Ti Si Si Ti Si Si Ti Si Si Ti Si Si Ti Si Si Ti Si Si Ti Si Si Ti Si Si Ti Si Si Ti Si Si Ti Si Si Ti Si Si Ti Si Si Ti Si Si Ti Si Si Ti Si Si Ti Si Si Ti Si Si Ti Si Si Ti Si Si Ti Si Si Ti Si", "substrate_atoms": 144, "positions_from_the_learned_potential_A": [[-5.78, 3.34, 6.77], [-2.89, 3.37, 7.09], [-4.37, 0.82, 7.08], [-1.42, 0.81, 7.09], [-5.78, 0.0, 7.93], [-2.89, 1.67, 9.1], [-5.78, 1.7, 9.4], [-4.36, 4.15, 9.4], [-7.19, 4.15, 9.4], [-5.78, 3.34, 10.45], [-5.78, -0.0, 11.67], [-7.22, 2.5, 11.67], [-4.33, 2.5, 11.67], [-5.78, 5.0, 11.67], [-2.89, 1.67, 12.89], [-2.89, 3.32, 13.92], [-4.32, 0.84, 13.92], [-1.46, 0.84, 13.92], [-5.78, 3.34, 14.17], [-5.78, -0.0, 15.37], [-5.78, 1.64, 16.23], [-4.31, 4.18, 16.23], [-7.24, 4.18, 16.23], [-2.89, 1.67, 16.76], [-5.78, 3.34, 18.37], [-2.89, 3.36, 18.9], [-4.36, 0.82, 18.9], [-1.42, 0.82, 18.9], [-5.78, -0.0, 19.75], [-2.89, 1.67, 20.96], [-5.78, 1.68, 21.2], [-4.35, 4.16, 21.2], [-7.21, 4.16, 21.2], [-5.78, 3.34, 22.23], [-5.78, -0.0, 23.45], [-7.22, 2.5, 23.45], [-4.33, 2.5, 23.45], [-5.78, 5.0, 23.45], [-2.89, 1.67, 24.63], [-2.94, 3.3, 25.8], [-4.25, 0.77, 25.73], [-1.4, 0.94, 25.76], [-5.82, 3.34, 25.92], [-5.76, -0.02, 27.09], [-5.81, 1.67, 27.8], [-4.23, 4.3, 28.37], [-7.29, 4.19, 28.13], [-2.97, 1.57, 28.38], [-8.67, -1.66, 6.77], [-5.78, -1.63, 7.09], [-7.26, -4.18, 7.08], [-4.31, 5.81, 7.09], [-0.0, 0.0, 7.93], [-5.78, -3.34, 9.1], [-0.0, 1.7, 9.4], [-7.25, -0.85, 9.4], [-1.41, 4.15, 9.4], [-0.0, 3.34, 10.45], [0.0, 0.0, 11.67], [-1.44, 2.5, 11.67], [-7.22, -2.5, 11.67], [-0.0, 5.0, 11.67], [-5.78, -3.34, 12.89], [-5.78, -1.68, 13.92], [-7.21, 5.85, 13.92], [-4.35, 5.85, 13.92], [-0.0, 3.34, 14.17], [0.0, 0.0, 15.37], [-0.0, 1.64, 16.23], [-7.2, -0.82, 16.23], [-1.47, 4.18, 16.23], [-5.78, -3.34, 16.76], [-0.0, 3.34, 18.37], [-5.78, -1.64, 18.9], [-7.24, -4.18, 18.9], [-4.31, 5.83, 18.9], [0.0, 0.0, 19.75], [-5.78, -3.34, 20.96], [-0.0, 1.68, 21.2], [-7.24, -0.84, 21.2], [-1.43, 4.16, 21.2], [-0.0, 3.34, 22.23], [0.0, 0.0, 23.45], [-1.44, 2.5, 23.45], [-7.22, -2.5, 23.45], [-0.0, 5.0, 23.45], [-5.79, -3.33, 24.62], [-5.68, -1.7, 25.72], [-7.22, -4.1, 25.81], [-4.4, 5.76, 25.74], [-0.04, 3.37, 25.91], [-0.04, 0.1, 27.13], [-0.04, 1.49, 28.44], [-7.25, -0.85, 27.78], [-1.54, 4.25, 28.17], [-5.81, -3.22, 28.44], [-2.89, -1.66, 6.77], [-8.67, 3.37, 7.09], [-1.48, 5.83, 7.08], [-7.2, 0.81, 7.09], [-2.89, 5.01, 7.93], [-0.0, 6.67, 9.1], [-2.89, 6.71, 9.4], [-1.47, 9.16, 9.4], [-4.3, -0.85, 9.4], [-2.89, -1.67, 10.45], [-2.89, 5.0, 11.67], [-4.33, 7.51, 11.67], [-1.44, 7.51, 11.67], [-2.89, -0.0, 11.67], [-8.67, 1.67, 12.89], [-0.0, 8.32, 13.92], [-1.43, 5.85, 13.92], [-7.24, 0.84, 13.92], [-2.89, 8.34, 14.17], [-2.89, 5.0, 15.37], [-2.89, 6.65, 16.23], [-1.42, 9.19, 16.23], [-4.36, -0.82, 16.23], [-8.67, 1.67, 16.76], [-2.89, 8.34, 18.37], [-0.0, 8.37, 18.9], [-1.47, 5.83, 18.9], [-7.2, 0.82, 18.9], [-2.89, 5.0, 19.75], [-8.67, 1.67, 20.96], [-2.89, 6.69, 21.2], [-1.46, 9.17, 21.2], [-4.32, -0.84, 21.2], [-2.89, 8.34, 22.23], [-2.89, 5.0, 23.45], [-4.33, 7.51, 23.45], [-1.44, 7.51, 23.45], [-2.89, -0.0, 23.45], [-8.66, 1.67, 24.6], [-8.62, 3.33, 25.72], [-1.41, 5.81, 25.71], [-7.23, 0.83, 25.63], [-2.88, 8.34, 25.87], [-3.03, 5.03, 27.12], [-2.93, 6.68, 27.83], [-1.46, -0.81, 27.81], [-4.5, -0.75, 28.33], [-0.05, 6.65, 27.97], [-4.65, 3.51, 41.23], [-6.47, 0.43, 40.63], [-6.57, 2.96, 39.87], [-4.31, 1.71, 39.53], [-4.32, 4.24, 38.7], [-6.5, 0.46, 37.94], [-6.49, 2.97, 37.37], [-4.32, 1.72, 36.7], [-4.32, 4.22, 35.98], [-6.49, 0.47, 35.35], [-6.47, 2.98, 34.68], [-4.3, 1.74, 33.9], [-4.33, 4.23, 33.33], [-6.48, 0.48, 32.77], [-2.24, 5.51, 31.77], [-4.42, 1.7, 31.32], [-4.38, 4.19, 30.52], [-6.67, 0.25, 30.31], [-4.65, -1.5, 41.23], [-6.47, 5.43, 40.63], [-6.57, -2.05, 39.87], [-4.31, 6.72, 39.53], [-4.32, -0.76, 38.7], [-6.5, 5.46, 37.94], [-6.49, -2.03, 37.37], [-4.32, 6.73, 36.7], [-4.32, -0.78, 35.98], [-6.49, 5.47, 35.35], [-6.51, -2.04, 34.56], [-4.36, 6.71, 33.88], [-4.32, -0.78, 33.33], [-6.49, 5.49, 32.5], [-2.24, 0.46, 31.64], [-4.29, 6.73, 31.32], [-4.36, -0.79, 30.47], [-6.99, 3.88, 29.85], [-0.32, 6.01, 41.23], [-2.13, 2.93, 40.63], [-2.23, 5.46, 39.87], [-8.64, -0.79, 39.53], [-8.66, 1.74, 38.7], [-2.17, 2.96, 37.94], [-2.16, 5.47, 37.37], [-8.66, -0.78, 36.7], [-8.66, 1.72, 35.98], [-2.16, 2.97, 35.35], [-2.19, 5.47, 34.63], [-0.03, 4.21, 34.04], [-8.65, 1.73, 33.47], [-2.18, 2.95, 32.55], [-6.42, 2.92, 32.05], [-8.59, -0.8, 31.59], [-8.64, 1.79, 30.88], [-1.58, 4.08, 29.92], [-0.32, 1.0, 41.23], [-2.13, 7.94, 40.63], [-2.23, 0.45, 39.87], [-8.64, 4.21, 39.53], [-8.66, -3.27, 38.7], [-2.17, 7.97, 37.94], [-2.16, 0.47, 37.37], [-8.66, 4.23, 36.7], [-8.66, -3.29, 35.98], [-2.16, 7.98, 35.35], [-2.13, 0.47, 34.56], [-8.6, 4.23, 33.95], [-8.66, -3.28, 33.32], [-2.16, 7.96, 32.72], [-6.49, -2.02, 31.62], [-0.06, 9.34, 31.46], [-0.07, 1.8, 30.52], [-2.02, 8.27, 30.22]], "relaxed_positions_A": [[-5.78, 3.34, 6.77], [-2.89, 3.37, 7.09], [-4.37, 0.82, 7.08], [-1.42, 0.81, 7.09], [-5.78, 0.0, 7.93], [-2.89, 1.67, 9.1], [-5.78, 1.7, 9.4], [-4.36, 4.15, 9.4], [-7.19, 4.15, 9.4], [-5.78, 3.34, 10.45], [-5.78, 0.0, 11.67], [-7.22, 2.5, 11.67], [-4.33, 2.5, 11.67], [-5.78, 5.0, 11.67], [-2.89, 1.67, 12.89], [-2.89, 3.32, 13.92], [-4.32, 0.84, 13.92], [-1.46, 0.84, 13.92], [-5.78, 3.34, 14.17], [-5.78, 0.0, 15.37], [-5.78, 1.64, 16.23], [-4.31, 4.18, 16.23], [-7.24, 4.18, 16.23], [-2.89, 1.67, 16.76], [-5.78, 3.34, 18.37], [-2.89, 3.36, 18.9], [-4.36, 0.82, 18.9], [-1.42, 0.82, 18.9], [-5.78, 0.0, 19.75], [-2.89, 1.67, 20.96], [-5.78, 1.68, 21.2], [-4.35, 4.16, 21.2], [-7.21, 4.16, 21.2], [-5.78, 3.34, 22.23], [-5.78, 0.0, 23.45], [-7.22, 2.5, 23.45], [-4.33, 2.5, 23.45], [-5.78, 5.0, 23.45], [-2.89, 1.67, 24.62], [-2.93, 3.32, 25.77], [-4.26, 0.83, 25.8], [-1.4, 0.94, 25.75], [-5.8, 3.31, 25.96], [-5.82, -0.08, 27.07], [-5.86, 1.6, 28.11], [-4.18, 4.25, 28.33], [-7.26, 4.19, 28.11], [-2.88, 1.57, 28.28], [-8.67, -1.66, 6.77], [-5.78, -1.63, 7.09], [-7.26, -4.18, 7.08], [-4.31, 5.81, 7.09], [-0.0, 0.0, 7.93], [-5.78, -3.34, 9.1], [-0.0, 1.7, 9.4], [-7.25, -0.85, 9.4], [-1.41, 4.15, 9.4], [-0.0, 3.34, 10.45], [0.0, 0.0, 11.67], [-1.44, 2.5, 11.67], [-7.22, -2.5, 11.67], [0.0, 5.0, 11.67], [-5.78, -3.34, 12.89], [-5.78, -1.68, 13.92], [-7.21, 5.85, 13.92], [-4.35, 5.85, 13.92], [0.0, 3.34, 14.17], [0.0, 0.0, 15.37], [0.0, 1.64, 16.23], [-7.2, -0.82, 16.23], [-1.47, 4.18, 16.23], [-5.78, -3.34, 16.76], [0.0, 3.34, 18.37], [-5.78, -1.64, 18.9], [-7.24, -4.18, 18.9], [-4.31, 5.83, 18.9], [0.0, 0.0, 19.75], [-5.78, -3.34, 20.96], [0.0, 1.68, 21.2], [-7.24, -0.84, 21.2], [-1.43, 4.16, 21.2], [0.0, 3.34, 22.23], [0.0, 0.0, 23.45], [-1.44, 2.5, 23.45], [-7.22, -2.5, 23.45], [0.0, 5.0, 23.45], [-5.78, -3.35, 24.61], [-5.67, -1.7, 25.77], [-7.22, -4.11, 25.79], [-4.41, 5.74, 25.72], [-0.04, 3.35, 25.91], [-0.04, 0.05, 27.07], [-0.0, 1.47, 28.41], [-7.26, -0.86, 27.86], [-1.52, 4.22, 28.12], [-5.74, -3.26, 28.33], [-2.89, -1.66, 6.77], [-8.67, 3.37, 7.09], [-1.48, 5.83, 7.08], [-7.2, 0.81, 7.09], [-2.89, 5.01, 7.93], [-0.0, 6.67, 9.1], [-2.89, 6.71, 9.4], [-1.47, 9.16, 9.4], [-4.3, -0.85, 9.4], [-2.89, -1.67, 10.45], [-2.89, 5.0, 11.67], [-4.33, 7.51, 11.67], [-1.44, 7.51, 11.67], [-2.89, 0.0, 11.67], [-8.67, 1.67, 12.89], [0.0, 8.32, 13.92], [-1.43, 5.85, 13.92], [-7.24, 0.84, 13.92], [-2.89, 8.34, 14.17], [-2.89, 5.0, 15.37], [-2.89, 6.65, 16.23], [-1.42, 9.19, 16.23], [-4.36, -0.82, 16.23], [-8.67, 1.67, 16.76], [-2.89, 8.34, 18.37], [0.0, 8.37, 18.9], [-1.47, 5.83, 18.9], [-7.2, 0.82, 18.9], [-2.89, 5.0, 19.75], [-8.67, 1.67, 20.96], [-2.89, 6.69, 21.2], [-1.46, 9.17, 21.2], [-4.32, -0.84, 21.2], [-2.89, 8.34, 22.23], [-2.89, 5.0, 23.45], [-4.33, 7.51, 23.45], [-1.44, 7.51, 23.45], [-2.89, 0.0, 23.45], [-8.66, 1.67, 24.6], [-8.61, 3.35, 25.72], [-1.41, 5.79, 25.7], [-7.16, 0.84, 25.71], [-2.88, 8.35, 25.85], [-3.0, 5.02, 27.04], [-2.92, 6.68, 27.78], [-1.46, -0.81, 27.81], [-4.55, -0.71, 28.4], [-0.11, 6.66, 27.92], [-4.58, 3.51, 41.17], [-6.39, 0.43, 40.58], [-6.49, 2.96, 39.82], [-4.23, 1.72, 39.47], [-4.25, 4.25, 38.64], [-6.43, 0.46, 37.88], [-6.42, 2.97, 37.32], [-4.25, 1.73, 36.65], [-4.25, 4.23, 35.92], [-6.42, 0.47, 35.3], [-6.41, 2.98, 34.63], [-4.26, 1.75, 33.88], [-4.24, 4.24, 33.25], [-6.43, 0.47, 32.43], [-2.16, 5.5, 31.78], [-4.24, 1.71, 31.32], [-4.36, 4.15, 30.41], [-6.09, 1.79, 29.85], [-4.58, -1.5, 41.17], [-6.39, 5.44, 40.58], [-6.49, -2.04, 39.82], [-4.23, 6.72, 39.47], [-4.25, -0.76, 38.64], [-6.43, 5.47, 37.88], [-6.42, -2.03, 37.32], [-4.25, 6.73, 36.65], [-4.25, -0.78, 35.92], [-6.42, 5.48, 35.3], [-6.44, -2.03, 34.47], [-4.28, 6.72, 33.81], [-4.28, -0.77, 33.23], [-6.43, 5.49, 32.4], [-2.13, 0.44, 31.49], [-4.21, 6.7, 31.21], [-4.26, -0.82, 30.4], [-6.95, 4.04, 29.82], [-0.24, 6.01, 41.17], [-2.06, 2.93, 40.58], [-2.16, 5.46, 39.82], [-8.57, -0.79, 39.47], [-8.58, 1.74, 38.64], [-2.1, 2.96, 37.88], [-2.08, 5.48, 37.32], [-8.59, -0.78, 36.65], [-8.58, 1.72, 35.92], [-2.08, 2.97, 35.3], [-2.1, 5.48, 34.56], [0.05, 4.21, 33.89], [-8.58, 1.7, 33.39], [-2.1, 2.95, 32.41], [-6.41, 2.99, 32.1], [-8.44, -0.78, 31.32], [-8.58, 1.8, 30.8], [-1.54, 4.13, 29.87], [-0.24, 1.01, 41.17], [-2.06, 7.94, 40.58], [-2.16, 0.46, 39.82], [-8.57, 4.22, 39.47], [-8.58, -3.26, 38.64], [-2.1, 7.97, 37.88], [-2.08, 0.47, 37.32], [-8.59, 4.23, 36.65], [-8.58, -3.28, 35.92], [-2.08, 7.98, 35.3], [-2.09, 0.48, 34.45], [-8.53, 4.24, 33.91], [-8.59, -3.27, 33.21], [-2.08, 7.96, 32.66], [-6.4, -2.05, 31.54], [-0.03, 9.29, 31.38], [0.02, 1.76, 30.42], [-2.13, 7.91, 30.15]], "largest_force_eV_per_A": 0.064}, "notes_on_the_results": {"warnings": ["The Fermi level has reached r²SCAN's own conduction band, whose carriers hold it back, so the barriers are less sure. The edges are read just behind the relaxed atoms.", "The joined cell has rearranged, moving an atom of Si in TiSi₂ by 1.5 Å, and another search could end elsewhere."]}, "run_times": ["structure search with the learned potential PET-MAD and D3 (216 atoms): 591 s on 16 vCPUs (AMD EPYC).", "r²SCAN+rVV10 potentials and edges of a bulk crystal in our DFT code (24 atoms): 6 s on 16 vCPUs (AMD EPYC).", "HSE06 band edges of a bulk crystal in our DFT code (24 atoms): 8 s on 60 vCPUs (AMD EPYC).", "r²SCAN+rVV10 relaxation of a slab in our DFT code, 3 runs (72 to 216 atoms): 79 to 1,210 s each on 16 vCPUs (AMD EPYC, Intel Xeon).", "r²SCAN+rVV10 single point of a slab in our DFT code (216 atoms): 210 s on 60 vCPUs (AMD EPYC).", "r²SCAN+rVV10 single point of a slab in our DFT code, 2 runs (72 to 144 atoms): 44 to 220 s each on 16 vCPUs (AMD EPYC)."]}